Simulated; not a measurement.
{"series": "Adsorption of the compounds MCl4 on InP(100)-(2×2), ending in P dimers with one H each", "what_changes": "the central atom M", "about": "These values are gathered from the members' own records, and the series may have further members that aren't given here. A pair of members is compared in the methods that have both. The methods disagree on it if two put it in opposite orders, each by more than any stated margin, and it's otherwise too close to tell if one is within that margin. Signs are counted likewise. A percentage is null where the mean size is within the margin. Agreement between methods doesn't show that they're right.", "quantities": [{"quantity": "adsorption energy, in eV", "methods_and_checks": ["Plane-wave PAW DFT, with one adsorbate in a periodic slab's cell. A learned potential proposed the poses, r²SCAN+rVV10 relaxed the best, and the other functionals took its lowest structure, which they relaxed again on metals and left as it was elsewhere, so another form may be lower in them. Each value is for the lowest structure found in which the adsorbate stays whole, counted from the clean slab and the free adsorbate, and is negative for binding. A member that reacted in every start, or in effect in its lowest structure, is missing. Reactions weren't searched for and no barrier was calculated, so a member with no remark on a lower product may be only metastable too. Members can also differ in their cell, as each one's coverage shows, and unlike surfaces in their slab's thickness and in how fully they're ended."], "members": [{"member": "SiCl4", "note": "0.7 per nm²; no bond to the surface; the search also met a lower product of a reaction, at -0.77 eV in r²SCAN+rVV10; its class is unchecked against measurements", "r²SCAN+rVV10": -0.48, "rev-vdW-DF2": -0.42, "RPBE-D3": -0.47, "HSE06-D3": -0.67, "ωB97M-V": -0.59}, {"member": "TiCl4", "note": "0.7 per nm²; Ti bonded to the surface's P at 2.52 Å; its class is unchecked against measurements", "r²SCAN+rVV10": -1.06, "rev-vdW-DF2": -0.9, "RPBE-D3": -0.99, "HSE06-D3": -1.37, "ωB97M-V": -1.14}, {"member": "ZrCl4", "note": "0.7 per nm²; Zr bonded to the surface's P at 2.68 Å; its class is unchecked against measurements", "r²SCAN+rVV10": -1.27, "rev-vdW-DF2": -1.09, "RPBE-D3": -1.14, "HSE06-D3": -1.58, "ωB97M-V": -1.4}, {"member": "HfCl4", "note": "0.7 per nm²; Hf bonded to the surface's P at 2.65 Å; its class is unchecked against measurements", "r²SCAN+rVV10": -1.24, "rev-vdW-DF2": -1.05, "RPBE-D3": -1.1, "HSE06-D3": -1.55, "ωB97M-V": -1.38}], "agreement": {"margin": 0.05, "all methods": {"on_each_member's_sign": {"agree": 4, "disagree": 0}, "on_each_pair's_order": {"agree": 5, "disagree": 0, "too_close_to_tell": 1}}, "rev-vdW-DF2 against r²SCAN+rVV10": {"on_each_member's_sign": {"agree": 4, "disagree": 0}, "on_each_pair's_order": {"agree": 5, "disagree": 0, "too_close_to_tell": 1}, "mean_difference": 0.147, "mean_absolute_difference_as_percent_of_the_mean_size": 14.6, "mean_absolute_difference_in_changes_between_members_as_percent_of_their_mean_size": 16.1}, "RPBE-D3 against r²SCAN+rVV10": {"on_each_member's_sign": {"agree": 4, "disagree": 0}, "on_each_pair's_order": {"agree": 5, "disagree": 0, "too_close_to_tell": 1}, "mean_difference": 0.0875, "mean_absolute_difference_as_percent_of_the_mean_size": 8.6, "mean_absolute_difference_in_changes_between_members_as_percent_of_their_mean_size": 17.6}, "HSE06-D3 against r²SCAN+rVV10": {"on_each_member's_sign": {"agree": 4, "disagree": 0}, "on_each_pair's_order": {"agree": 5, "disagree": 0, "too_close_to_tell": 1}, "mean_difference": -0.28, "mean_absolute_difference_as_percent_of_the_mean_size": 27.7, "mean_absolute_difference_in_changes_between_members_as_percent_of_their_mean_size": 14.1}, "ωB97M-V against r²SCAN+rVV10": {"on_each_member's_sign": {"agree": 4, "disagree": 0}, "on_each_pair's_order": {"agree": 5, "disagree": 0, "too_close_to_tell": 1}, "mean_difference": -0.115, "mean_absolute_difference_as_percent_of_the_mean_size": 11.4, "mean_absolute_difference_in_changes_between_members_as_percent_of_their_mean_size": 7.8}}}]}